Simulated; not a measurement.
{"material": "amorphous Si₈₄Al₁₆ oxide", "family": "silicate, aluminate and oxynitride glasses", "design": {"Al": 16, "Mg": 0, "Sr": 0, "La": 0, "Y": 0, "Sc": 0, "Ta": 0, "Ti": 0, "nitrogen": 0}, "nominal_atomic_percent": {"Si": 28.77, "Al": 5.48, "O": 65.75}, "method": "One small cell of this glass, which a learned potential quenched from the melt. r²SCAN in the DFT code relaxed the atoms without spin, in a cell whose volume the potential had set, and HSE06 was run on the result. A gap lies between a cell's highest filled and lowest empty levels at Γ, so tail and defect states count. The formation energy is from the elements' crystals and O₂ and N₂ molecules, with no correction. The quench is many orders of magnitude faster than any real melt's, and the glass has no hydrogen or pores, so a deposited film may be denser or lighter. This composition may crystallise or unmix when it is really melted.", "check_against_measurements": "None of these values has been checked against measurements.", "atoms_in_the_cell": {"Al": 4, "O": 52, "Si": 23}, "shows_crystalline_order": false, "formation_energy_ev_per_atom": -2.923, "r2scan_gap_ev": 5.193, "hse06_gap_ev": 6.298, "relaxation": {"converged": true, "steps": 6, "energy_change_ev": -0.064, "largest_force_left_ev_per_angstrom": 0.022}, "structure_from_the_learned_potential": {"cubic_cell_side_angstrom": 10.596, "positions_angstrom": {"Al": [[3.842, 8.221, 5.788], [7.084, 2.176, 8.013], [5.975, 7.073, 7.057], [5.437, 2.434, 0.172]], "O": [[2.74, 5.924, 9.385], [2.933, 2.994, 5.339], [7.505, 0.496, 7.945], [0.412, 2.389, 9.029], [4.604, 7.41, 2.998], [0.278, 8.913, 0.385], [5.936, 5.131, 3.528], [1.334, 1.216, 4.21], [1.152, 2.301, 0.928], [6.947, 8.417, 7.539], [4.587, 6.214, 0.637], [3.441, 5.419, 4.357], [6.778, 9.429, 9.916], [5.223, 7.002, 5.391], [8.04, 5.192, 5.04], [5.725, 0.823, 0.717], [10.435, 7.169, 5.305], [8.401, 5.221, 2.473], [5.478, 2.262, 8.922], [6.682, 0.9, 4.968], [9.351, 3.244, 0.38], [0.546, 8.368, 3.017], [6.775, 5.545, 7.278], [4.958, 1.277, 6.795], [7.629, 3.005, 6.392], [7.572, 3.036, 3.73], [2.581, 7.363, 1.145], [1.073, 4.844, 5.479], [2.277, 4.695, 1.085], [4.075, 0.972, 4.266], [9.535, 5.22, 7.028], [4.864, 9.559, 5.669], [3.959, 7.408, 7.446], [4.478, 10.446, 9.18], [9.812, 0.685, 0.031], [0.009, 6.32, 1.238], [6.692, 3.537, 0.535], [8.795, 7.769, 1.653], [3.261, 4.97, 6.961], [4.727, 8.996, 0.866], [8.304, 5.565, 10.51], [2.799, 1.606, 8.204], [7.927, 3.484, 8.79], [2.278, 8.252, 5.088], [9.312, 1.437, 4.938], [0.971, 10.393, 8.899], [2.884, 2.748, 2.757], [0.055, 9.758, 5.182], [3.76, 2.745, 0.294], [1.268, 6.605, 7.407], [9.161, 9.28, 8.91], [0.632, 1.252, 6.71]], "Si": [[2.96, 5.942, 0.369], [0.22, 5.96, 6.316], [10.313, 9.927, 9.852], [10.466, 2.181, 10.562], [5.151, 0.491, 5.378], [7.485, 4.652, 3.64], [2.788, 1.941, 4.124], [7.588, 9.556, 8.504], [2.801, 6.26, 7.834], [0.17, 0.762, 5.252], [8.009, 4.765, 6.613], [10.472, 7.936, 1.61], [0.725, 8.378, 4.639], [8.948, 6.154, 1.28], [4.199, 7.611, 1.445], [7.822, 2.038, 4.967], [2.669, 4.555, 5.5], [1.219, 1.251, 8.197], [5.437, 10.085, 10.498], [4.344, 1.209, 8.292], [8.017, 3.953, 10.339], [4.832, 6.174, 4.023], [2.535, 3.098, 1.237]]}}, "structure_relaxed_by_dft": {"cubic_cell_side_angstrom": 10.596, "positions_angstrom": {"Al": [[3.822, 8.231, 5.78], [7.085, 2.173, 8.034], [5.995, 7.086, 7.03], [5.457, 2.418, 0.194]], "O": [[2.791, 5.895, 9.377], [2.887, 2.991, 5.353], [7.498, 0.495, 7.989], [0.422, 2.385, 9.018], [4.554, 7.424, 3.0], [0.244, 8.937, 0.412], [5.967, 5.18, 3.485], [1.327, 1.21, 4.194], [1.165, 2.28, 0.917], [6.957, 8.427, 7.515], [4.595, 6.202, 0.664], [3.474, 5.381, 4.338], [6.767, 9.373, 9.918], [5.216, 7.016, 5.377], [8.054, 5.187, 5.037], [5.765, 0.805, 0.718], [10.415, 7.182, 5.339], [8.43, 5.199, 2.466], [5.483, 2.274, 8.938], [6.672, 0.902, 4.978], [9.383, 3.279, 0.363], [0.512, 8.33, 3.025], [6.783, 5.552, 7.26], [4.961, 1.3, 6.805], [7.624, 3.01, 6.396], [7.549, 3.033, 3.73], [2.584, 7.355, 1.108], [1.09, 4.891, 5.472], [2.296, 4.678, 1.081], [4.059, 0.985, 4.286], [9.54, 5.215, 7.03], [4.842, 9.578, 5.693], [3.956, 7.423, 7.442], [4.502, 10.453, 9.176], [9.791, 0.704, 0.005], [10.587, 6.323, 1.214], [6.717, 3.523, 0.545], [8.776, 7.753, 1.652], [3.276, 4.985, 6.947], [4.7, 8.994, 0.855], [8.288, 5.575, 10.509], [2.801, 1.594, 8.208], [7.938, 3.492, 8.789], [2.257, 8.244, 5.086], [9.31, 1.446, 4.953], [0.956, 10.39, 8.908], [2.892, 2.766, 2.77], [0.039, 9.759, 5.162], [3.773, 2.715, 0.312], [1.275, 6.605, 7.427], [9.15, 9.27, 8.925], [0.655, 1.229, 6.702]], "Si": [[2.978, 5.925, 0.368], [0.223, 5.973, 6.333], [10.296, 9.934, 9.859], [10.471, 2.183, 10.546], [5.139, 0.508, 5.397], [7.496, 4.654, 3.627], [2.77, 1.947, 4.127], [7.582, 9.545, 8.521], [2.812, 6.263, 7.834], [0.171, 0.761, 5.245], [8.019, 4.764, 6.606], [10.449, 7.929, 1.607], [0.699, 8.371, 4.64], [8.942, 6.155, 1.272], [4.188, 7.61, 1.434], [7.814, 2.039, 4.969], [2.675, 4.561, 5.498], [1.224, 1.238, 8.203], [5.445, 10.077, 10.498], [4.355, 1.218, 8.311], [8.031, 3.962, 10.341], [4.839, 6.186, 4.006], [2.535, 3.08, 1.232]]}}, "run_times": ["a learned potential's quench at 7 K/ps in LAMMPS, 4 melts to a run, 4 runs (400 atoms): 4,204 to 4,544 s each on 4 vCPUs (AMD EPYC).", "a learned potential's quench of 6 small cells in LAMMPS (79 atoms): 260 s on 4 vCPUs (AMD EPYC).", "r²SCAN relaxation, 6 runs (79 to 81 atoms): 21 to 45 s each on 16 vCPUs (Intel Xeon).", "r²SCAN single point, 6 runs (79 to 81 atoms): 7 to 22 s each on 16 vCPUs (Intel Xeon).", "HSE06 single point, 6 runs (79 to 81 atoms): 17 to 43 s each on 16 vCPUs (Intel Xeon)."]}